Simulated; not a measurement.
{"formula": "Ti4NbMn", "space_group": "C2/m", "property": "Bader charges", "method": {"name": "r²SCAN, with Bader's analysis of the density", "program": "our DFT code", "known_error": "In our tests on over 100 crystals, our DFT code's and VASP's mean charges of an element differed by 0.01 e in the median, and by about 0.3 e at most, in perchlorates, where our DFT code's match a calculation with all the electrons."}, "notes": ["Sites are numbered by element in the order of the structure's list, and are given only where an element's atoms differ by 0.05 e or more.", "A Bader charge is not an oxidation state: in a salt it's usually smaller, and in an alloy it also counts how the atoms share the space.", "Our own script averages the atoms' charges, and gives any maximum of the density on a bond between two like atoms of a non-metal or metalloid to those atoms.", "Electrons between the atoms, as in an electride, count as an atom's unless the density has a maximum there."], "values": {"mean_charges_e": {"Ti": 0.69, "Nb": -0.79, "Mn": -1.99}, "charges_of_unlike_sites_e": {"Ti1": 0.54, "Ti2": 0.85}, "mean_basin_volumes_Å3": {"Ti": 12.9, "Nb": 22.5, "Mn": 21.3}}, "structure": {"cell": {"a": 9.399, "b": 4.455, "c": 5.493, "beta": 124.09}, "sites": [["Ti", "4i", 0.2971, 0, 0.6577], ["Ti", "4i", 0.3516, 0, 0.1955], ["Nb", "2a", 0, 0, 0], ["Mn", "2c", 0, 0, 0.5]], "relaxed_in": "r²SCAN", "starting_structure": "a guess, made by putting other elements into a known structure and scaling its cell"}, "ground_state": {"method": "r²SCAN", "program": "our DFT code", "energy_above_hull_meV_per_atom": 52, "magnetic_order": "none"}, "run_times": {"this_property": ["Our DFT code, r²SCAN single point with Bader charges (6 atoms, 972 k-points): 38 s on 4 vCPUs (AMD EPYC)."]}}